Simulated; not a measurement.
{"property": "how strain changes a point defect's energies", "host": "zinc-blende ZnTe", "formula": "ZnTe", "defect": "N on a site of Te", "symbol": "N_Te", "method": "Plane-wave PAW DFT, in a supercell of 256 sites with one k-point away from Γ, Gaussian smearing of 0.01 eV and no symmetry, at 0 K and without vibrations, dispersion or spin–orbit coupling. Each charge starts from its own lowest site, structure and spin, which a search of many sites, rebonded shapes and random moves had found in r²SCAN and HSE06, without strain and with an older build. HSE06 relaxed the atoms to 0.005 eV/Å without strain, and to 0.01 at each strain of the series. DD-r²SCAN and r²SCAN each moved the atoms again, without strain. Each method has its own lattice and elastic constants, and its cutoff's middle is 510 eV in HSE06, 570 eV in DD-r²SCAN and 570 eV in r²SCAN. DD-r²SCAN is a dielectric-dependent global hybrid on r²SCAN, whose 12.7% of exact exchange is the inverse of r²SCAN's optical permittivity. G₀W₀ gives only the slope of the host's gap, on r²SCAN's orbitals and lattice and among 6×6×6 k-points. Each relaxed cell was searched for lower electronic states. A strained one starts from the unstrained structure and magnetic order, so another form may come lower under strain. Dipoles come from the stress less the perfect supercell's, averaged over the defect's own symmetry. Charged formation energies have Kumagai and Oba's correction, with r²SCAN's static permittivity and its slope in the strain. Their dipoles take the band edge's own slope, in place of the program's estimated offset.", "known_error": "Against measurements, and as a share of their mean size, HSE06 missed the volumes of 12 dopants in Si, Ge, GaAs and diamond by 20% on average, the pressure shifts of 16 levels in Si, Ge, GaAs and InP by 19%, and the traceless dipoles of 6 defects in Si and diamond by 26%, with every clear sign right. Most of those levels' shifts are largely the band's own. No other host was checked, and so no oxide or nitride.", "definitions": "Strain and stress are positive in tension. The conventional cell's a lies along x and its b in the plane of x and y, and tensors are listed as xx, yy, zz, yz, xz and xy. The elastic dipole is minus the formation energy's slope in the strain, with the atoms' chemical potentials fixed. The relaxation volume is that energy's slope in the pressure, where 1 Å³ is 6.24 meV/GPa. It's the crystal's change of volume at a fixed number of sites. An atom's listed neighbours are only its nearest, and may leave out bonds that are over about a tenth longer. A charged defect's values depend on where its electrons go, and have the Fermi level tied to the valence band's top unless they name the conduction band. Where a strain splits either edge, dipoles and slopes take its mean, while the series takes the highest valence state and the lowest conduction one. Under biaxial strain the crystal is a film on the named plane with a free face, and under uniaxial stress a bar along the named direction with free sides, both by linear elasticity.", "notes": [], "host_crystal": {"space_group": "F-43m", "a_b_c_Å": {"HSE06": [6.146, 6.146, 6.146], "DD-r²SCAN": [6.111, 6.111, 6.111], "r²SCAN": [6.114, 6.114, 6.114]}, "volume_per_atom_Å3": {"HSE06": 29.02, "DD-r²SCAN": 28.53, "r²SCAN": 28.57}, "bulk_modulus_GPa": {"HSE06": 48, "DD-r²SCAN": 51, "r²SCAN": 50}, "elastic_constants_in_HSE06_GPa": {"C11": 69, "C12": 37, "C44": 32}, "band_gap_eV": {"HSE06": 2.16, "DD-r²SCAN": 2.5, "r²SCAN": 1.8}, "gap_under_pressure_meV_per_GPa": {"HSE06": 109.3, "DD-r²SCAN": 105.5, "r²SCAN": 100.9, "G₀W₀": 112.7}, "dipole_to_add_per_unit_charge_for_the_conduction_band_in_HSE06_eV": [5.2, 5.2, 5.2, 0.0, 0.0, 0.0]}, "states": [{"charge": -1, "net_spin_μB": 0, "structure_in_HSE06": {"point_group_within_0.04_Å": "-43m", "in_words": "One N has 4 Zn at 1.99 Å, and lies on a site of Te, which in the perfect crystal has 4 neighbours at a mean 2.66 Å. The host's other largest moves are Zn by 0.67 Å, Zn by 0.67 Å, Zn by 0.67 Å and Zn by 0.67 Å.", "nearest_atoms_Å": ["N 0.00 0.00 0.00", "Zn -1.15 -1.15 1.15", "Zn -1.15 1.15 -1.15", "Zn 1.15 1.15 1.15", "Zn 1.15 -1.15 -1.15"]}, "Bader_charges_and_volumes_in_HSE06": "N -1.48 e and 17.1 Å³; the perfect host's Te -0.64 e and 41.0 Å³; the perfect host's Zn +0.64 e and 17.0 Å³", "elastic_dipole_eV": {"HSE06": [-14.8, -14.8, -14.8, 0.0, 0.0, 0.0], "DD-r²SCAN": [-15.4, -15.4, -15.4, 0.0, 0.0, 0.0], "r²SCAN": [-15.1, -15.1, -15.1, 0.0, 0.0, 0.0]}, "relaxation_volume_Å3": {"HSE06": -50.0, "DD-r²SCAN": -48.5, "r²SCAN": -48.6}, "relaxation_volume_with_the_Fermi_level_at_the_conduction_band_Å3": {"HSE06": -67.5, "DD-r²SCAN": -65.4, "r²SCAN": -64.8}, "slopes_of_the_formation_energy": {"meV_per_%_of_biaxial_strain": {"(0 0 1)": {"HSE06": 138, "DD-r²SCAN": 141, "r²SCAN": 138}}, "meV_per_%_of_strain_under_uniaxial_stress": {"[1 1 0]": {"HSE06": 68, "DD-r²SCAN": 70, "r²SCAN": 69}}}}], "agreement_of_the_methods": "Each of the defect's volumes and slopes has 3 methods. Of the 4 that aren't close to zero, they agree on every sign, and their range is a median 3% of the largest size.", "series_in_HSE06": {"hydrostatic_pressure": {"volume_change_%": [-1.5, 0.0, 1.5], "pressure_GPa": [0.74, 0.0, -0.69], "band_gap_eV": [2.236, 2.157, 2.08], "charge_-1": {"change_in_formation_energy_meV": [-228, 0, 217], "mean_distance_from_N_to_its_4_nearest_Zn_Å": [1.982, 1.989, 1.995]}}, "biaxial_strain_on_(0 0 1)": {"strain_%": [-2.0, -1.0, 0.0, 1.0, 2.0], "stress_GPa": [-1.42, -0.68, 0.0, 0.64, 1.24], "volume_change_per_unit_strain": 0.93, "band_gap_eV": [2.188, 2.176, 2.157, 2.056, 1.958], "rise_of_the_valence_top_beyond_its_mean_slope_meV": [60, 28, 0, 51, 98], "what_spin–orbit_coupling_would_add_to_that_rise_meV": [3, 1, 0, -24, -44], "charge_-1": {"change_in_formation_energy_meV": [-348, -169, 0, 84, 165], "mean_distance_from_N_to_its_4_nearest_Zn_Å": [1.98, 1.984, 1.989, 1.992, 1.996]}}, "uniaxial_stress_along_[1 1 0]": {"strain_%": [-1.0, 0.0, 1.0], "stress_GPa": [-0.67, 0.0, 0.64], "volume_change_per_unit_strain": 0.46, "band_gap_eV": [2.131, 2.157, 2.107], "rise_of_the_valence_top_beyond_its_mean_slope_meV": [48, 0, 25], "what_spin–orbit_coupling_would_add_to_that_rise_meV": [-22, 0, -3], "charge_-1": {"change_in_formation_energy_meV": [-117, 0, 41], "mean_distance_from_N_to_its_4_nearest_Zn_Å": [1.986, 1.989, 1.99]}}}, "run_times": ["HSE06 relaxation and search for lower states of the perfect supercell, in the DFT code (256 atoms): 156 s on one H200.", "HSE06 relaxation and search for lower states, in the DFT code (256 atoms): 171 s on one H100.", "HSE06 relaxations and searches for lower states under strain of the perfect supercell, in the DFT code, 3 runs (256 atoms): 285 to 539 s each on one H200.", "HSE06 relaxations and searches for lower states under strain, in the DFT code (256 atoms): 1,369 s on one H100.", "DD-r²SCAN relaxation and search for lower states of the perfect supercell, in the DFT code (256 atoms): 215 s on one H200.", "DD-r²SCAN relaxation and search for lower states, in the DFT code (256 atoms): 247 s on one H100.", "r²SCAN relaxation and search for lower states of the perfect supercell, in the DFT code (256 atoms): 479 s on 32 vCPUs (AMD EPYC).", "r²SCAN relaxation and search for lower states, in the DFT code (256 atoms): 828 s on 32 vCPUs (Intel Xeon 6975P-C)."]}